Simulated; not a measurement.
{"formula": "YRhSbO", "space_group": "P4/nmm", "property": "Bader charges", "method": {"name": "r²SCAN, with Bader's analysis of the density", "program": "our DFT code", "known_error": "In our tests on over 100 crystals, our DFT code's and VASP's mean charges of an element differed by 0.01 e in the median, and by about 0.3 e at most, in perchlorates, where our DFT code's match a calculation with all the electrons."}, "notes": ["A Bader charge is not an oxidation state: in a salt it's usually smaller, and in an alloy it also counts how the atoms share the space.", "Our own script averages the atoms' charges, and gives any maximum of the density on a bond between two like atoms of a non-metal or metalloid to those atoms.", "Electrons between the atoms, as in an electride, count as an atom's unless the density has a maximum there.", "The values leave out spin–orbit coupling."], "structure": {"origin_choice": 2, "cell": {"a": 4.1, "c": 8.706}, "sites": [["Y", "2c", 0.25, 0.25, 0.3843], ["Rh", "2a", 0.75, 0.25, 0], ["Sb", "2c", 0.25, 0.25, 0.8214], ["O", "2b", 0.75, 0.25, 0.5]], "relaxed_in": "r²SCAN", "starting_structure": "a guess, made by putting other elements into a known structure and scaling its cell"}, "values": {"mean_charges_e": {"Y": 2.11, "Rh": -0.51, "Sb": -0.15, "O": -1.45}, "mean_basin_volumes_Å3": {"Y": 14.1, "Rh": 19.4, "Sb": 26.3, "O": 13.4}}, "ground_state": {"method": "r²SCAN", "program": "our DFT code", "energy_above_hull_meV_per_atom": 99, "magnetic_order": "none"}, "run_times": {"this_property": ["Our DFT code, r²SCAN single point with Bader charges (8 atoms, 576 k-points): 15 s on 4 vCPUs (AMD EPYC)."]}}